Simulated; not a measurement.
{"reaction": "Ta((CH3)3CN)(N(CH3)2)3 + SiH2I2 → Ta((CH3)3CN)(N(CH3)2)2I + SiH2IN(CH3)2", "what": "Exchange of ligands in the gas: N(CH3)2 on Ta changes places with I on the Si of SiH2I2.", "abbreviations": {"(CH3)3CN": "tert-butylimido, bound by N"}, "about": "One reaction of two uncharged molecules in the gas. The first is a precursor for atomic layer or chemical vapour deposition, a fragment of one or the product of its earlier exchanges, and the other a co-reactant, etchant, by-product or radical that it may meet. Such reactions run where doses overlap, and are only analogues of those on a surface. The reaction was listed by rule, so the same pair may react faster in another way, and its molecules may never have been made. Each is taken as a monomer, though some, such as BH3 and many of Al's, dimerise. Formulas show which atoms are joined, and no multiple bonds.", "method": {"program": "PySCF 2.15.1, in Gaussian basis sets with density fitting. Elements beyond Kr have scalar-relativistic core potentials, and lighter ones no relativity.", "search": "The learned potential OrbMol-v2 searched each molecule's shapes, conformers and spins. It sought the path from random guesses with the bonds half made, and by drawing the free molecules together, and followed each saddle down on both sides. Isomers of one complex are taken to interconvert freely.", "structures": "The lowest few forms of each molecule and the lowest path's saddles were relaxed in ωB97X-D3(BJ), in def2-TZVP with def2-SVP on C and H. So were that path's intermediates, and the reactants' complex and the deepest one where the potential binds them by over 34 kJ/mol, in one whole spin. That functional also gave the harmonic vibrations (by finite differences), the dipoles, the Mayer bond orders and the Hirshfeld charges, whose free atoms are spherical, spin-restricted Hartree–Fock ones.", "energies": "Single points on those structures in def2-TZVPD, with no counterpoise correction. ωB97M-V is the main method, and each molecule has the spin that is lowest in it. Open shells are unrestricted, and so is a singlet saddle, pair's complex or molecule with a partly filled d shell, where ωB97X-D3(BJ) finds that lower. Those states were tested for stability only in that functional, from which the others start. The d⁰ molecules of Cr, Ru and Os were tested too, unless a doubt says otherwise, but are taken as open shells only where all four functionals prefer that by 8 kJ/mol or more, since exact exchange favours it. Other singlet molecules are restricted and untested. r²SCAN has no exact exchange, and usually puts barriers too low. Spin–orbit coupling is left out, but for the levels of free O, OH and halogen atoms, which are from separate first-order PBE0 runs in our DFT code.", "thermal_terms": "Ideal gases at 1 bar, of rigid rotors with unscaled harmonic vibrations, each in one conformer. The entropy of modes under about 100 cm⁻¹ is damped by Grimme's formula. All the methods share these terms.", "rates": "Transition-state theory from the free reactants over each saddle, with Eckart's tunnelling. That is in series with their meeting, as hard spheres 5 Å across, and with the products' parting, by detailed balance with such a meeting (or for a single product, with its falling apart at kT/h). They're forward rates, in the limit of high pressure, with any complex in a steady state. An error of 10 kJ/mol changes one eightfold at 300 °C. The shared entropies' error can be tenfold too, and isn't in the spread."}, "known_errors": ["Against measurements on small molecules, ωB97M-V missed three of our five marks. Its reaction enthalpies are off by 7 kJ/mol on average (8%) in 27 cases with no transition metal, which passed, and by 20 (24%) in 14 with one, which missed. Its 16 rates of abstraction are off threefold on average, which passed. Its 12 other rates are off twentyfold, and their changes between like cases by 106%, which missed. The worst are its only two of transition metals: Ti(NMe2)4 with NH3 is ten million times too slow, for no known reason, and Fe(CO)4 with H2, which changes spin, 20,000 times too fast. Its 20 activation energies are off by 7 kJ/mol (42%), which missed. In that order CCSD(T), which lacks that Ti case, is off by 6%, 16%, elevenfold, eightfold and 21%. Four more cases have no calculated rate. Nearly all the rates are of silanes and germanes, and none is of Mo, W, Ru, Rh or Ir, nor of an exchange between centres, a silylation, an addition to an oxo or a transfer of O.", "In 47 random cases with a rate, most of them small, a separate search from other random starts gave one over ten times higher in 1 (2%), by 300,000 times, and over ten times lower in 2.", "DFT refines only the potential's lowest saddle for a stage, unless that fails. "], "molecules": {"Ta((CH3)3CN)(N(CH3)2)3": {"spin": "singlet", "reacting_bonds": ["Ta–N 2.00 Å, order 1.06"], "charges_e": ["Ta +0.67"], "dipole_D": 1.52, "symmetry_number": 3}, "SiH2I2": {"spin": "singlet", "reacting_bonds": ["Si–I 2.41 Å, order 1.18"], "charges_e": ["Si +0.24"], "dipole_D": 0.84, "symmetry_number": 2}, "Ta((CH3)3CN)(N(CH3)2)2I": {"spin": "singlet", "reacting_bonds": ["Ta–I 2.68 Å, order 1.00"], "charges_e": ["Ta +0.58"], "dipole_D": 3.26, "symmetry_number": 1}, "SiH2IN(CH3)2": {"spin": "singlet", "reacting_bonds": ["Si–N 1.70 Å, order 1.20"], "charges_e": ["Si +0.32"], "dipole_D": 2.3, "symmetry_number": 1}}, "reaction_enthalpy_at_298_K_kJ_mol": {"ωB97M-V": -83.9, "PW6B95-D3(BJ)": -82.5, "PBE0-D3(BJ)": -83.3, "r²SCAN-D4": -84.0, "range": "1.5 kJ/mol, 2% of their mean size", "signs": "agree"}, "of_which_zero_point_kJ_mol": 5.1, "reaction_entropy_at_298_K_J_mol_K": 8.2, "ωB97M-V_reaction_free_energy_at_1_bar_kJ_mol": {"100 °C": -86.8, "200 °C": -87.2, "300 °C": -87.5, "400 °C": -87.8}, "paths": [{"whole_spin": "singlet", "tries": 272, "path": "The lowest that one search found. A lower one may exist.", "another_search": "Those tries were in two searches, and the other's path is 1.4 powers of ten slower at 300 °C in ωB97M-V.", "stages": [{"no_barrier": "On the potential the free reactants can fall together into an intermediate with both the old and the new bonds with no barrier. ωB97X-D3(BJ) single points at 18 places on that approach, from +6 to -68 kJ/mol over those molecules in their lowest spins, show none over 4 kJ/mol, though one between two of them wouldn't show, and that functional and basis tend to bind more than ωB97M-V does."}, {"saddle_between": "an intermediate with both the old and the new bonds and the products' complex, by descents in DFT", "imaginary_mode_cm-1": "83i", "enthalpy_over_the_free_reactants_at_298_K_kJ_mol": {"ωB97M-V": -20.8, "PW6B95-D3(BJ)": -31.0, "PBE0-D3(BJ)": -25.7, "r²SCAN-D4": -14.2, "range": "16.8 kJ/mol, 73% of their mean size", "signs": "agree"}, "of_which_zero_point_kJ_mol": 11.8, "entropy_at_298_K_J_mol_K": -222.3, "parting": ["Ta–N 2.32 Å, order 0.37", "Si–I 2.69 Å, order 0.65"], "forming": ["Ta–I 2.87 Å, order 0.56", "Si–N 1.87 Å, order 0.78"], "charge_on_the_first_reactants_atoms_e": 0.13, "structure_Å": "Ta 0.00 0.00 0.00; C -0.97 2.90 -2.48; H 0.13 2.98 -2.48; H -1.36 3.44 -3.35; H -1.34 3.40 -1.57; C -1.39 1.43 -2.50; C -0.90 0.77 -3.80; H -1.14 -0.30 -3.80; H 0.19 0.89 -3.90; H -1.38 1.24 -4.68; C -2.92 1.31 -2.40; H -3.27 1.72 -1.44; H -3.41 1.87 -3.22; H -3.23 0.26 -2.47; N -0.79 0.76 -1.37; C 1.90 -1.27 -2.13; H 1.11 -0.91 -2.80; H 2.07 -2.35 -2.34; H 2.84 -0.74 -2.37; N 1.51 -1.07 -0.75; C 2.49 -1.59 0.18; H 2.60 -2.69 0.09; H 3.49 -1.13 0.01; H 2.22 -1.37 1.22; C -0.74 -2.53 1.37; H -1.33 -2.66 2.30; H 0.30 -2.34 1.69; H -0.75 -3.50 0.83; N -1.25 -1.45 0.56; C -2.62 -1.68 0.15; H -2.72 -2.61 -0.43; H -2.98 -0.85 -0.47; H -3.29 -1.77 1.03; C -1.16 2.71 1.33; H -2.05 2.66 0.68; H -1.39 3.32 2.21; H -0.35 3.19 0.76; N -0.78 1.34 1.73; C -1.96 0.75 2.40; H -2.77 0.61 1.67; H -2.32 1.41 3.20; H -1.71 -0.23 2.83; I 2.61 2.01 4.33; Si 0.61 1.28 2.98; H -0.29 1.73 4.08; H 0.79 -0.20 2.96; I 2.06 1.84 0.79"}], "lowest_complexes_found": [{"what": "the products' complex", "enthalpy_over_the_free_reactants_at_298_K_kJ_mol": {"ωB97M-V": -155.4, "PW6B95-D3(BJ)": -153.2, "PBE0-D3(BJ)": -149.5, "r²SCAN-D4": -136.2, "range": "19.2 kJ/mol, 13% of their mean size", "signs": "agree"}, "entropy_at_298_K_J_mol_K": -229.9, "parting": ["Ta–N 2.33 Å, order 0.42", "Si–I 5.12 Å, order 0.00"], "forming": ["Ta–I 2.72 Å, order 1.00", "Si–N 1.82 Å, order 0.82"], "other_bonds_between_the_two": ["N–Si 1.97 Å, order 0.58"], "charge_on_the_first_reactants_atoms_e": 0.36}, {"what": "an intermediate with both the old and the new bonds", "enthalpy_over_the_free_reactants_at_298_K_kJ_mol": {"ωB97M-V": -37.2, "PW6B95-D3(BJ)": -45.9, "PBE0-D3(BJ)": -41.9, "r²SCAN-D4": -28.9, "range": "17.0 kJ/mol, 44% of their mean size", "signs": "agree"}, "entropy_at_298_K_J_mol_K": -203.8, "parting": ["Ta–N 2.23 Å, order 0.49", "Si–I 2.52 Å, order 0.87"], "forming": ["Ta–I 2.94 Å, order 0.49", "Si–N 1.94 Å, order 0.67"], "charge_on_the_first_reactants_atoms_e": 0.16}]}], "rates": {"°C": [100, 200, 300, 400], "log10_rate_constant_cm3_per_molecule_and_s": {"ωB97M-V": [-15.1, -15.6, -15.8, -16.0], "PW6B95-D3(BJ)": [-13.7, -14.4, -14.9, -15.2], "PBE0-D3(BJ)": [-14.4, -15.0, -15.4, -15.6], "r²SCAN-D4": [-16.1, -16.3, -16.4, -16.5], "range": [2.4, 1.9, 1.5, 1.3]}, "ωB97M-V_log10_chance_per_collision": [-5.4, -5.9, -6.1, -6.3], "ωB97M-V_limited_at_300_°C_by": "a saddle", "ωB97M-V_tunnelling_factor_at_the_highest_saddle": [1.0, 1.0, 1.0, 1.0]}, "doubts": ["Some of these results are doubtful; see the notes after them."], "notes_on_the_results": {"doubts": ["Only one of the two searches found the lowest saddle, and it found no other near it. So this pair's saddles are easily missed, and a far lower one may exist.", "Its highest saddle lies below the free reactants in electronic energy, where transition-state theory overstates the rate."]}, "run_times": ["search over shapes, conformers and spins, with the learned potential OrbMol-v2, 2 runs (34 to 42 atoms): 218 to 234 s each on 16 vCPUs (AMD EPYC).", "ωB97X-D3(BJ) relaxations and vibrations, and single points in four functionals, in PySCF (42 atoms): 6,239 s on 32 vCPUs (AMD EPYC).", "search over shapes, conformers and spins, with the learned potential OrbMol-v2, 2 runs (5 to 13 atoms): 13 to 38 s each on 4 vCPUs (AMD EPYC).", "ωB97X-D3(BJ) relaxations and vibrations, and single points in four functionals, in PySCF (5 atoms): 118 s on 4 vCPUs (AMD EPYC).", "ωB97X-D3(BJ) relaxations and vibrations, and single points in four functionals, in PySCF (34 atoms): 5,845 s on 16 vCPUs (AMD EPYC).", "ωB97X-D3(BJ) relaxations and vibrations, and single points in four functionals, in PySCF (13 atoms): 322 s on 8 vCPUs (AMD EPYC).", "search for a reaction's path, with the learned potential OrbMol-v2 (47 atoms): 3,026 s on 16 vCPUs (Intel Xeon).", "ωB97X-D3(BJ) saddle search and vibrations, and single points in four functionals, in PySCF, 2 runs (47 atoms): 16,868 to 37,626 s each on 32 vCPUs (AMD EPYC).", "ωB97X-D3(BJ) relaxation of a complex, its vibrations, and single points in four functionals, in PySCF, 5 runs (47 atoms): 21,606 to 38,005 s each on 32 vCPUs (AMD EPYC, Intel Xeon).", "search for a reaction's path, with the learned potential OrbMol-v2 (47 atoms): 3,682 s on 32 vCPUs (AMD EPYC).", "ωB97X-D3(BJ) single points along a path, in PySCF (47 atoms): 1,649 s on 32 vCPUs (AMD EPYC)."]}